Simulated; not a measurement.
{"formula": "Cu4GeP10", "space_group": "R3m", "property": "orbital make-up of the electronic states", "method": {"name": "r²SCAN, with Löwdin's projections of the states", "program": "our DFT code", "known_error": "In our tests on 61 crystals, our DFT code and VASP agreed within 0.05 eV on a centre and 1 point on a share nine times in ten, but another choice of orbitals often changes a share by 10 to 60% of itself, and typically moves a centre by 0.1 eV, or by 0.3 for an early metal's d and 0.7 for a metal's p."}, "notes": ["Our DFT code projects the states on free atoms' orbitals, made orthogonal by Löwdin's method, and our own script averages over energy, so counts and shares are approximate.", "A shell's centre is the mean energy of the middle 80% of its filled states, over all its element's atoms, and its marks are the means around their 10% and 90% points. Its count includes its share of the bonds, so a formally empty shell has one too.", "Energies are from the valence-band top, and states are counted down to −12 eV, or −17 for Ge 4s, Ge 4p and P 3p. A shell may have gaps between its marks, so its centre is a mean and needn't be a level. Weight in a distant band can pull a mark far out, and the centre too.", "The shares of the highest filled and the lowest empty state are means over any states that are degenerate with them. Those within 0.3 eV can differ, since a flatter band nearby can outweigh that state."], "caution": "Some of these results are doubtful; see the notes after them.", "structure": {"cell": {"a": 7.232, "c": 17.896}, "sites": [["Cu", "3a", 0, 0, 0], ["Cu", "9b", 0.1588, 0.8412, 0.2094], ["Ge", "3a", 0, 0, 0.4124], ["P", "3a", 0, 0, 0.8737], ["P", "9b", 0.1629, 0.8371, 0.8326], ["P", "9b", 0.1657, 0.8343, 0.711], ["P", "9b", 0.1704, 0.8296, 0.3331]], "relaxed_in": "r²SCAN", "starting_structure": "a guess, made by putting other elements into another crystal's structure, and relaxing or resizing it with learned potentials"}, "values": {"filled_shells": {"Cu 3d": {"electrons_per_atom": 9.7, "centre_eV": -2.87, "lower_mark_eV": -4.4, "upper_mark_eV": -1.6}, "Ge 4s": {"electrons_per_atom": 1.7, "centre_eV": -7.63, "lower_mark_eV": -11.3, "upper_mark_eV": -2.0}, "Ge 4p": {"electrons_per_atom": 2.3, "centre_eV": -3.36, "lower_mark_eV": -9.0, "upper_mark_eV": -1.2}, "P 3p": {"electrons_per_atom": 3.6, "centre_eV": -4.56, "lower_mark_eV": -9.8, "upper_mark_eV": -1.1}}, "shares_within_0.3_eV_of_the_valence_band_top_percent": {"P 3p": 65, "Cu 3d": 24, "Ge 4p": 1, "the rest": 10}, "shares_within_0.3_eV_of_the_conduction_band_bottom_percent": {"Ge 4p": 28, "P 3p": 22, "Ge 4s": 7, "Cu 3d": 2, "the rest": 40}, "shares_of_the_highest_filled_state_percent": {"P 3p": 74, "Cu 3d": 22, "the rest": 4}, "shares_of_the_lowest_empty_state_percent": {"Ge 4p": 32, "P 3p": 18, "Ge 4s": 7, "Cu 3d": 2, "the rest": 41}}, "ground_state": {"method": "r²SCAN", "program": "our DFT code", "energy_above_hull_meV_per_atom": 24, "magnetic_order": "none"}, "notes_on_the_results": {"notes": ["The rest of the states lies in shells that aren't named, such as most elements' outer s, or in no orbital, as between the atoms. At the conduction-band bottom it is so large that the named shells are a poor description. Most metals' empty p shells aren't projected on, so their neighbours' counts and shares take in part of that weight.", "The remaining notes are on the crystal's structure and ground state.", "In r²SCAN, a gap as narrow as this crystal's is often half the real one, or less."]}, "run_times": {"this_property": ["Our DFT code, r²SCAN single point with density of states (15 atoms, 5×5×5 k-mesh, 10×10×10 k-mesh for the density of states): 32 s on 16 vCPUs (AMD EPYC)."]}}